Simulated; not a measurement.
{"material": "a (001) superlattice of perovskite SrTiO₃ and SrHfO₃, with 1 and 3 planes of cations in turn, stress-free", "wanted": "its energy against competing phases", "series": ["a (001) superlattice of perovskite SrTiO₃ and another oxide, with 1 and 3 planes of cations in turn, stress-free: that oxide changes", "a (001) superlattice of perovskite SrTiO₃ and SrHfO₃, stress-free: the number of planes of each changes", "a (hkl) superlattice of perovskite SrTiO₃ and SrHfO₃, with 1 and 3 planes of cations in turn, stress-free: the layers' plane changes"], "method": "Plane-wave PAW DFT in VASP 6.6.1 (a patched build, r10), at 0 K and without spin, in a neutral periodic cell, Sr₁₆Ti₄Hf₁₂O₄₈. It has a cutoff of 600 eV, mostly the GW potentials, a correction for Pulay stress, and 4 k-points, moved a quarter of a step off Γ. The learned potential PET-MAD searched for distortions from 34 shaken starts, and PBEsol relaxed its lowest 3 minima and went on from the lowest. Each functional relaxed the atoms and the lattice itself, and went on downhill wherever a vibration at Γ was unstable, alone or with a strain, whose stiffness was taken from the learned potential. So only distortions with this cell's period were tried. Each other phase has its own search and relaxations, in a cell and on a k-mesh of its own. HSE06's energies are for the r²SCAN+rVV10 structures, as PBEsol's on a fine k-mesh plus the hybrid's change from it on a coarse one.", "definitions": "A formula unit is that of the undoped host, SrTiO₃, with its share of any added or missing atoms. Energies have no zero-point or thermal part, and no surfaces. A cell's framework is the bonds of the cations on Ti's sites, up to 1.3 times each one's mean length. The cell counts as its phase while it keeps most of the ideal framework's bonds, gains few others, and keeps roughly its shape, so it may be tilted, distorted, or rebuilt around a dopant. Coordinations are Hoppe's effective ones. Other compounds of these elements, which weren't tried, may lie lower.", "known_errors": ["These energies have no check against measurements for such oxides.", "No superlattice has a check against measurements.", "In four cases, finer k-meshes moved these energies by up to 1.5 meV per formula unit (6% of that difference), and HSE06's by up to 4 meV (1% of that one).", "The learned potential slightly favours polar forms. Of the first 135 cells that were searched again from another seed, two ended lower, by 1 and 4 meV per formula unit. "], "a_formula_unit_could_split_into": {"perovskite SrTiO₃": 0.25, "perovskite SrHfO₃": 0.75}, "its energy over the compounds into which it could split, in meV per formula unit": {"r²SCAN+rVV10": 40.9, "PBEsol": 40.0, "LDA": 50.1, "HSE06": 39.4, "methods_agree_on_the_sign": "yes"}, "each_phase_in_r²SCAN+rVV10": {"perovskite": {"space_group": "Pc", "a_b_c_A": [4.046, 4.046, 4.027], "volume_per_formula_unit_A3": 65.9, "mean_bond_A_and_coordination": {"Sr": [2.706, 8.9], "Ti": [1.926, 4.9], "Hf": [2.07, 6.0]}, "framework's_bonds": {"ideal": 96, "lost": 0, "new": 0}, "largest_shift_from_an_ideal_site_A": 0.5, "HSE06_gap_eV": 4.46}, "perovskite SrTiO₃": {"space_group": "Cc", "a_b_c_A": [3.899, 3.899, 3.894], "volume_per_formula_unit_A3": 59.2, "mean_bond_A_and_coordination": {"Sr": [2.743, 11.7], "Ti": [1.949, 5.9]}, "framework's_bonds": {"ideal": 24, "lost": 0, "new": 0}, "largest_shift_from_an_ideal_site_A": 0.13, "HSE06_gap_eV": 3.49}, "perovskite SrHfO₃": {"space_group": "Pnma", "a_b_c_A": [4.078, 4.078, 4.071], "volume_per_formula_unit_A3": 67.69, "mean_bond_A_and_coordination": {"Sr": [2.687, 8.2], "Hf": [2.078, 6.0]}, "framework's_bonds": {"ideal": 24, "lost": 0, "new": 0}, "largest_shift_from_an_ideal_site_A": 0.41, "HSE06_gap_eV": 5.86}}, "run_times": ["a search with the learned potential PET-MAD, 3 runs (20 to 80 atoms): 61 to 642 s each on 16 vCPUs (AMD EPYC).", "PBEsol relaxation in VASP, 4 runs (80 atoms): 868 to 1,858 s each on 32 vCPUs (AMD EPYC, Intel Xeon).", "PBEsol forces on displaced atoms in VASP, 16 runs (80 atoms): 1,784 to 5,897 s each on 32 vCPUs (AMD EPYC, Intel Xeon).", "r²SCAN+rVV10 relaxation in VASP (80 atoms): 5,928 s on 32 vCPUs (AMD EPYC).", "perturbation theory in VASP, with no result as it ran out of memory: 1,791 s on 32 vCPUs (Intel Xeon).", "PBEsol permittivity and Born charges by perturbation theory in VASP, 2 runs (80 atoms): 8,636 to 17,855 s each on 32 vCPUs (AMD EPYC).", "r²SCAN+rVV10 forces on displaced atoms in VASP, 17 runs (80 atoms): 1,270 to 2,389 s each on 32 vCPUs (AMD EPYC, Intel Xeon).", "r²SCAN+rVV10 relaxation under constant forces in VASP, 2 runs (80 atoms): 2,752 to 5,397 s each on 32 vCPUs (AMD EPYC, Intel Xeon).", "r²SCAN+rVV10 levels on a fine mesh in VASP (80 atoms): 3,149 s on 32 vCPUs (AMD EPYC).", "PBEsol relaxation under constant forces in VASP, 2 runs (80 atoms): 1,098 to 1,388 s each on 32 vCPUs (AMD EPYC).", "PBEsol levels on a fine mesh in VASP, 2 runs (80 atoms): 2,532 to 5,229 s each on 32 vCPUs (AMD EPYC, Intel Xeon).", "LDA relaxation in VASP, 2 runs (80 atoms): 892 to 1,938 s each on 32 vCPUs (AMD EPYC).", "LDA forces on displaced atoms in VASP, 5 runs (80 atoms): 922 to 2,292 s each on 32 vCPUs (AMD EPYC, Intel Xeon).", "LDA permittivity and Born charges by perturbation theory in VASP (80 atoms): 7,261 s on 32 vCPUs (AMD EPYC).", "LDA relaxation under constant forces in VASP, 2 runs (80 atoms): 1,194 to 1,603 s each on 32 vCPUs (AMD EPYC).", "LDA levels on a fine mesh in VASP (80 atoms): 2,848 s on 32 vCPUs (AMD EPYC).", "HSE06 single point in VASP, 3 runs (20 to 80 atoms): 371 to 7,602 s each on 32 vCPUs (AMD EPYC).", "dielectric-dependent hybrid single point in VASP (80 atoms): 6,934 s on 32 vCPUs (AMD EPYC).", "PBEsol relaxation in VASP, 4 runs (20 atoms): 121 to 316 s each on 16 vCPUs (AMD EPYC, Intel Xeon).", "PBEsol forces on displaced atoms in VASP, 4 runs (20 atoms): 451 to 1,289 s each on 16 vCPUs (AMD EPYC, Intel Xeon).", "r²SCAN+rVV10 relaxation in VASP, 3 runs (20 atoms): 293 to 1,237 s each on 16 vCPUs (AMD EPYC).", "PBEsol permittivity and Born charges by perturbation theory in VASP, 2 runs (20 atoms): 544 to 1,308 s each on 16 vCPUs (AMD EPYC).", "r²SCAN+rVV10 forces on displaced atoms in VASP, 5 runs (20 atoms): 593 to 840 s each on 16 vCPUs (AMD EPYC).", "LDA relaxation in VASP, 2 runs (20 atoms): 301 to 856 s each on 16 vCPUs (AMD EPYC).", "LDA forces on displaced atoms in VASP, 5 runs (20 atoms): 120 to 584 s each on 16 vCPUs (AMD EPYC).", "PBEsol levels on a fine mesh in VASP, 2 runs (20 atoms): 176 to 229 s each on 16 vCPUs (AMD EPYC)."]}